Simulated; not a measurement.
{"material": "P4₁32 Nb₃Al₂C(110) on F-43m BN(110)", "family": "metals on semiconductors and insulators", "design": {"substrate": "BN F-43m", "film": "Nb3Al2C", "fit": 1}, "method": "One abrupt interface between two stoichiometric slabs in vacuum, at 0 K, with the film strained to the substrate. Indices are on the axes of each space group's standard setting. Each crystal was relaxed beforehand in r²SCAN+rVV10 in VASP. The learned potential PET-MAD ranked its faces and endings, and with D3 chose the arrangement, and but for magnetic metals and some other magnets set the film's thinning and inner displacements and each slab's far face, which DFT holds as they are. r²SCAN+rVV10 in our DFT code (PAW, 480 eV, dipole correction) relaxed up to 6 Å on each side of the interface, and the same atoms of each slab alone, for up to three pairs of endings. The values are those of the pair with the highest work of separation less the cost of its two cuts, which is the potential's less what the bare slabs gain in DFT. Band edges are those of the unstrained bulk crystals in HSE06, plus any spin–orbit shift from r²SCAN in VASP, lined up by the atoms' potentials in each slab's middle, and followed to the interface along any field there.", "check_against_measurements": {"summary": "The barriers were compared with published measurements on 249 pairs, whatever face was measured and with a pair's two barriers related by its measured gap, and were 0.45 eV off for electrons and 0.53 for holes (root mean square), with the largest misses on wide gaps. Their differences between two substrates under one metal beat predicting none, though for electrons only narrowly without the gaps of over 5 eV, but those between two metals on one substrate didn't: they were 0.44 eV off against 0.38, though 70% of those measured at 0.2 eV or more had the right sign. The works were compared with those of 62 pairs, mostly from liquid drops on ceramics or glass and then raised by 28% (the median by which the solid metals' calculated surface energies exceed their liquids' measured surface tensions), and were 0.76 J/m² too high on average, most of all on nitrides, SiC and diamond, and their differences were worse than predicting none (1.04 against 0.54 J/m²). The dipole is unchecked. Where two metals' barriers were calculated to differ by 0.65 eV or more, the measured difference was typically a third of that, so a ranking of metals is the calculation's, and may not hold in real contacts. The 25 electron barriers that were calculated at 0.6 eV or less, with 1.5 eV or more for holes, were 0.5 eV too low on average. About a fifth of the library was added after this comparison: most of its magnets, ordered alloys and semimetals, every crystal of over 24 atoms, and those with Pr, Nd or a noble gas. Eleven electron barriers with those metals, seven of them Cr's, were then 0.77 eV off, or 0.43 without Cr on BN, which was 2.2 eV too low. Three more were stopped unfinished.", "properties": {"electron barrier": {"bar": "missed, with an error in a change of substrate of 0.63 eV, against a bar of 0.40 and 1.31 for predicting no change", "least_change_taken_as_resolved": "0.65 eV"}, "hole barrier": {"bar": "missed, with an error in a change of substrate of 0.80 eV, against a bar of 0.40 and 1.71 for predicting no change", "least_change_taken_as_resolved": "0.8 eV"}}, "failed": {"a barrier's change between two metals on one substrate": "an error of 0.44 eV, against a bar of 0.40 and 0.38 for predicting no change", "work of separation": "an error in a change of 1.04 J/m², against a bar of 0.45 and 0.54 for predicting no change"}}, "known_limit": "Against measurements of liquid metals on crystals with a gap, this method's works of separation did worse than predicting no change. They are those of ideal, clean faces, and can be many times the measured ones, above all on diamond, SiC and nitrides. Our DFT code often warns that a k-mesh, which is shifted off Γ, lacks the crystal's symmetry. For 107 bulk crystals with that warning, the HSE06 gaps were within 0.1 eV of VASP's. Its effect on the slabs is untested.", "warnings": ["Nothing tests how far the two crystals would react in time, or whether this interface could be grown. Other faces, endings or oxygen contents can give very different values."], "substrate": {"formula": "BN", "space_group": "F-43m", "lattice_lengths_A": [3.611, 3.611, 3.611], "face": "(110)", "cells_in_the_ending": 1, "outer_planes_before_relaxing": "BN, BN at 1.3 Å, BN at 2.6 Å", "on_the_relaxed_bare_face": "each element's outermost atom lies at a depth of 0.0 Å for N and 0.2 Å for B", "hse06_gap_eV": 5.79, "r2scan_rvv10_gap_without_spin_orbit_coupling_eV": 4.96, "spin_orbit_coupling_included": false, "bare_ionisation_energy_eV": 7.94, "bare_electron_affinity_eV": 2.15}, "film": {"formula": "Nb3Al2C", "space_group": "P4_132", "lattice_lengths_A": [7.081, 7.081, 7.081], "face": "(110)", "cells_in_the_ending": 1, "outer_planes_before_relaxing": "Nb₂Al₂, Nb₂Al₂ at 1.0 Å, Al₂C at 1.8 Å, Nb₂ at 2.2 Å", "on_the_relaxed_bare_face": "each element's outermost atom lies at a depth of 0.0 Å for Al, 0.2 Å for Nb and 1.7 Å for C", "note": "The lattice lengths are the unstrained crystal's, and the bare levels the strained film's.", "bare_work_function_eV": 4.01}, "fit": "1 cell of Nb₃Al₂C(110) on 8 of BN(110), with [001] along [001], in 73.7 Å² and 248 atoms; the film is strained by +2.0% and +2.0% in the plane and −0.9% along its normal", "values": {"electron_barrier_eV": 2.85, "hole_barrier_eV": 2.94, "work_of_separation_J_per_m2": 1.87, "shortest_distance_across_A": 1.88, "interface_dipole_eV": -0.99}, "standard_errors": {}, "definitions": {"electron_barrier_eV": "The substrate's conduction edge less the Fermi level.", "hole_barrier_eV": "The Fermi level less the substrate's valence edge.", "work_of_separation_J_per_m2": "The energy to part the interface into two relaxed slabs, with the film still strained.", "shortest_distance_across_A": "The shortest distance between an atom of the substrate and one of the film.", "interface_dipole_eV": "How far joining raises the film's levels against the substrate's, from where a common vacuum level puts them."}, "search": ["the learned potential PET-MAD, with D3's dispersion, relaxed 30 placings of 3 pairs of endings, and has a work of separation of 1.75 J/m² for this one", "BN ends, before relaxing and in one cell of its face, in BN, BN at 1.3 Å, BN at 2.6 Å", "Nb₃Al₂C ends, before relaxing and in one cell of its face, in Nb₂Al₂, Nb₂Al₂ at 1.0 Å, Al₂C at 1.8 Å, Nb₂ at 2.2 Å", "Nb₃Al₂C is chiral, and the search may have laid it in either hand"], "other_endings": ["in the same DFT with Nb₃Al₂C ending in Al₂C, Nb₂ at 0.4 Å, Nb at 0.8 Å, Nb₂C₂ at 1.3 Å, which ranks 0.08 J/m² behind: electron barrier 2.94 eV, hole barrier 2.85 eV, dipole −0.77 eV and work of separation 1.81 J/m², with a bare work function of 4.32 eV for Nb₃Al₂C and C–B nearest across (its joined cell's furthest atom, of C, moved 1.37 Å; less sure, for a rearranged joined cell and the start of a reaction or of mixing)", "in the same DFT with Nb₃Al₂C ending in Nb₂Al₂, Al₂C at 0.8 Å, Nb₂ at 1.3 Å, Nb at 1.7 Å, which ranks 0.37 J/m² behind: electron barrier 2.70 eV, hole barrier 3.09 eV, dipole −0.72 eV and work of separation 1.34 J/m², with a bare work function of 4.13 eV for Nb₃Al₂C and Al–N nearest across (its joined cell's furthest atom, of Al, moved 0.89 Å)"], "bonding": "shortest distance across 1.88 Å (Al–N, the film's atom first); contacts within 1.17 times their covalent radii and 0.7 Å of both atoms' shortest: Al–N 4.1 per nm² at 1.88–2.05 Å, Nb–N 8.1 per nm² at 2.08–2.66 Å, Nb–B 8.1 per nm² at 2.23–2.63 Å, Al–B 1.4 per nm² at 2.39 Å", "structure": {"cell_A": [[0.0, 7.221, 0.0], [-10.212, 0.0, 0.0], [0.0, 0.0, 43.2]], "symbols": "B N B N B N B N B N B N B N B N B N B N B N B N B N B N B N B N B N B N B N B N B N B N B N B N B N B N B N B N B N B N B N B N B N B N B N B N B N B N B N B N B N B N B N B N B N B N B N B N B N B N B N B N B N B N B N B N B N B N B N B N B N B N B N B N B N B N B N B N B N B N B N B N B N B N B N B N B N B N B N B N B N B N B N B N B N B N B N B N Al Al C Nb Nb Nb Nb Nb C C Nb Nb Nb Al Al C Al Al Nb Nb Nb Nb Al Al Al Al C Nb Nb Nb Nb Nb C C Nb Nb Nb Al Al C Al Al Nb Nb Nb Nb Al Al Al Al C Nb Nb Nb Nb Nb C C Nb Nb Nb Al Al C Al Al Nb Nb Nb Nb Al Al", "substrate_atoms": 176, "positions_from_the_learned_potential_A": [[-7.66, 3.42, 7.74], [-6.38, 2.76, 7.52], [-6.38, 1.8, 8.74], [-7.66, 0.92, 8.76], [-7.66, 7.22, 10.08], [-6.38, 2.71, 10.06], [-6.38, 1.81, 11.33], [-7.66, 0.9, 11.33], [-7.66, 3.61, 12.61], [-6.38, 2.71, 12.61], [-6.38, 1.81, 13.89], [-7.66, 0.9, 13.89], [-7.66, 0.0, 15.16], [-6.38, 2.71, 15.16], [-6.38, 1.81, 16.44], [-7.66, 0.9, 16.44], [-7.66, 7.22, 17.67], [-6.39, 2.71, 17.71], [-6.38, 1.82, 18.98], [-7.66, 0.94, 19.0], [-7.63, 7.1, 20.01], [-6.39, 2.74, 20.26], [-7.66, 7.03, 7.74], [-6.38, 6.38, 7.52], [-6.38, 5.41, 8.74], [-7.66, 4.53, 8.76], [-7.66, 3.61, 10.08], [-6.38, 6.32, 10.06], [-6.38, 5.42, 11.33], [-7.66, 4.51, 11.33], [-7.66, 7.22, 12.61], [-6.38, 6.32, 12.61], [-6.38, 5.42, 13.89], [-7.66, 4.51, 13.89], [-7.66, 3.61, 15.16], [-6.38, 6.32, 15.16], [-6.38, 5.42, 16.44], [-7.66, 4.51, 16.44], [-7.67, 3.6, 17.69], [-6.38, 6.33, 17.69], [-6.38, 5.39, 18.94], [-7.67, 4.52, 19.0], [-7.69, 3.5, 20.16], [-6.38, 6.37, 20.11], [-5.11, 3.42, 7.74], [-3.83, 2.76, 7.52], [-3.83, 1.8, 8.74], [-5.11, 0.92, 8.76], [-5.11, 7.22, 10.08], [-3.83, 2.71, 10.06], [-3.83, 1.81, 11.33], [-5.11, 0.9, 11.33], [-5.11, 3.61, 12.61], [-3.83, 2.71, 12.61], [-3.83, 1.81, 13.89], [-5.11, 0.9, 13.89], [-5.11, 0.0, 15.16], [-3.83, 2.71, 15.16], [-3.83, 1.81, 16.44], [-5.11, 0.9, 16.44], [-5.1, 0.01, 17.68], [-3.82, 2.71, 17.72], [-3.81, 1.83, 19.02], [-5.09, 0.95, 18.96], [-5.1, 7.15, 20.01], [-3.83, 2.78, 20.24], [-5.11, 7.03, 7.74], [-3.83, 6.38, 7.52], [-3.83, 5.41, 8.74], [-5.11, 4.53, 8.76], [-5.11, 3.61, 10.08], [-3.83, 6.32, 10.06], [-3.83, 5.42, 11.33], [-5.11, 4.51, 11.33], [-5.11, 7.22, 12.61], [-3.83, 6.32, 12.61], [-3.83, 5.42, 13.89], [-5.11, 4.51, 13.89], [-5.11, 3.61, 15.16], [-3.83, 6.32, 15.16], [-3.83, 5.42, 16.44], [-5.11, 4.51, 16.44], [-5.1, 3.6, 17.68], [-3.83, 6.32, 17.72], [-3.84, 5.41, 18.99], [-5.12, 4.53, 18.95], [-5.12, 3.55, 20.14], [-3.88, 6.3, 20.3], [-2.55, 3.42, 7.74], [-1.28, 2.76, 7.52], [-1.28, 1.8, 8.74], [-2.55, 0.92, 8.76], [-2.55, 7.22, 10.08], [-1.28, 2.71, 10.06], [-1.28, 1.81, 11.33], [-2.55, 0.9, 11.33], [-2.55, 3.61, 12.61], [-1.28, 2.71, 12.61], [-1.28, 1.81, 13.89], [-2.55, 0.9, 13.89], [-2.55, 0.0, 15.16], [-1.28, 2.71, 15.16], [-1.28, 1.81, 16.44], [-2.55, 0.9, 16.44], [-2.56, 0.0, 17.72], [-1.28, 2.7, 17.72], [-1.28, 1.79, 19.02], [-2.56, 0.89, 19.04], [-2.58, 7.13, 20.27], [-1.26, 2.67, 20.25], [-2.55, 7.03, 7.74], [-1.28, 6.38, 7.52], [-1.28, 5.41, 8.74], [-2.55, 4.53, 8.76], [-2.55, 3.61, 10.08], [-1.28, 6.32, 10.06], [-1.28, 5.42, 11.33], [-2.55, 4.51, 11.33], [-2.55, 7.22, 12.61], [-1.28, 6.32, 12.61], [-1.28, 5.42, 13.89], [-2.55, 4.51, 13.89], [-2.55, 3.61, 15.16], [-1.28, 6.32, 15.16], [-1.28, 5.42, 16.44], [-2.55, 4.51, 16.44], [-2.54, 3.61, 17.7], [-1.27, 6.33, 17.73], [-1.28, 5.42, 18.98], [-2.54, 4.54, 18.98], [-2.51, 3.54, 20.22], [-1.28, 6.34, 20.35], [-0.0, 3.42, 7.74], [-8.94, 2.76, 7.52], [-8.94, 1.8, 8.74], [-0.0, 0.92, 8.76], [-10.21, 7.22, 10.08], [-8.94, 2.71, 10.06], [-8.94, 1.81, 11.33], [-10.21, 0.9, 11.33], [0.0, 3.61, 12.61], [-8.94, 2.71, 12.61], [-8.94, 1.81, 13.89], [-10.21, 0.9, 13.89], [-10.21, 0.0, 15.16], [-8.94, 2.71, 15.16], [-8.94, 1.81, 16.44], [0.0, 0.9, 16.44], [-10.21, 0.01, 17.71], [-8.94, 2.71, 17.72], [-8.95, 1.8, 19.01], [-0.0, 0.9, 19.0], [-10.21, 7.19, 20.23], [-8.94, 2.73, 20.25], [-0.0, 7.03, 7.74], [-8.94, 6.38, 7.52], [-8.94, 5.41, 8.74], [-0.0, 4.53, 8.76], [-10.21, 3.61, 10.08], [-8.94, 6.32, 10.06], [-8.94, 5.42, 11.33], [-10.21, 4.51, 11.33], [0.0, 7.22, 12.61], [-8.94, 6.32, 12.61], [-8.94, 5.42, 13.89], [-10.21, 4.51, 13.89], [-10.21, 3.61, 15.16], [-8.94, 6.32, 15.16], [-8.94, 5.42, 16.44], [0.0, 4.51, 16.44], [-0.01, 3.6, 17.7], [-8.94, 6.32, 17.7], [-8.95, 5.4, 18.96], [-0.01, 4.53, 19.01], [-0.01, 3.52, 20.21], [-8.91, 6.36, 20.19], [-1.92, 3.93, 35.68], [-7.94, 6.82, 35.68], [-4.92, 1.76, 35.6], [-2.76, 1.23, 35.21], [-7.09, 2.29, 35.21], [-10.03, 1.76, 34.9], [-4.45, 3.49, 34.52], [-5.4, 0.03, 34.52], [-1.16, 7.16, 34.64], [-8.7, 3.57, 34.63], [-10.03, 5.37, 34.2], [-7.05, 4.77, 33.71], [-2.8, 5.97, 33.71], [-8.03, 0.37, 33.27], [-1.82, 3.15, 33.26], [-4.93, 5.37, 33.46], [-6.2, 2.15, 32.57], [-3.65, 1.37, 32.57], [-9.18, 2.98, 32.47], [-0.67, 0.54, 32.47], [-5.75, 6.58, 31.68], [-4.1, 4.16, 31.68], [-8.77, 5.75, 31.56], [-1.08, 4.99, 31.56], [-6.94, 3.98, 30.84], [-2.91, 6.77, 30.84], [-10.03, 1.76, 30.82], [-7.9, 1.17, 30.44], [-1.96, 2.35, 30.43], [-4.93, 1.77, 30.04], [-9.58, 3.57, 29.6], [-0.27, 7.17, 29.6], [-6.2, 7.18, 29.61], [-3.65, 3.57, 29.6], [-4.93, 5.37, 29.17], [-1.95, 4.78, 28.77], [-7.9, 5.97, 28.78], [-2.92, 0.36, 28.36], [-6.93, 3.17, 28.36], [-10.03, 5.37, 28.38], [-1.09, 2.15, 27.66], [-8.75, 1.37, 27.66], [-4.07, 2.99, 27.51], [-5.79, 0.54, 27.52], [-0.68, 6.6, 26.71], [-9.16, 4.15, 26.71], [-3.64, 5.75, 26.63], [-6.22, 4.98, 26.61], [-1.8, 3.99, 25.91], [-8.05, 6.78, 25.88], [-4.95, 1.76, 25.89], [-2.8, 1.17, 25.54], [-7.07, 2.35, 25.48], [-10.03, 1.77, 25.01], [-4.46, 3.51, 24.67], [-5.38, 7.17, 24.77], [-1.09, 0.05, 24.55], [-8.78, 3.58, 24.6], [-10.05, 5.43, 24.18], [-7.03, 4.72, 23.83], [-2.75, 6.0, 23.97], [-7.95, 0.41, 23.39], [-1.86, 3.11, 23.49], [-4.85, 5.34, 23.63], [-6.23, 2.24, 22.18], [-3.7, 1.36, 22.59], [-9.28, 3.08, 22.47], [-1.04, 0.62, 22.31], [-5.59, 6.53, 22.08], [-3.95, 4.25, 21.98], [-8.68, 5.62, 21.87], [-1.27, 4.96, 21.79]], "relaxed_positions_A": [[-7.66, 3.42, 7.74], [-6.38, 2.76, 7.52], [-6.38, 1.8, 8.74], [-7.66, 0.92, 8.76], [-7.66, 7.22, 10.08], [-6.38, 2.71, 10.06], [-6.38, 1.81, 11.33], [-7.66, 0.9, 11.33], [-7.66, 3.61, 12.61], [-6.38, 2.71, 12.61], [-6.38, 1.81, 13.89], [-7.66, 0.9, 13.89], [-7.66, 0.0, 15.16], [-6.38, 2.71, 15.16], [-6.38, 1.81, 16.44], [-7.66, 0.9, 16.44], [-7.66, 7.21, 17.69], [-6.39, 2.7, 17.71], [-6.38, 1.81, 19.01], [-7.66, 0.93, 18.99], [-7.64, 7.1, 20.06], [-6.41, 2.73, 20.28], [-7.66, 7.03, 7.74], [-6.38, 6.38, 7.52], [-6.38, 5.41, 8.74], [-7.66, 4.53, 8.76], [-7.66, 3.61, 10.08], [-6.38, 6.32, 10.06], [-6.38, 5.42, 11.33], [-7.66, 4.51, 11.33], [-7.66, 7.22, 12.61], [-6.38, 6.32, 12.61], [-6.38, 5.42, 13.89], [-7.66, 4.51, 13.89], [-7.66, 3.61, 15.16], [-6.38, 6.32, 15.16], [-6.38, 5.42, 16.44], [-7.66, 4.51, 16.44], [-7.66, 3.59, 17.7], [-6.38, 6.32, 17.69], [-6.38, 5.39, 18.96], [-7.66, 4.52, 19.0], [-7.68, 3.49, 20.13], [-6.39, 6.37, 20.11], [-5.11, 3.42, 7.74], [-3.83, 2.76, 7.52], [-3.83, 1.8, 8.74], [-5.11, 0.92, 8.76], [-5.11, 7.22, 10.08], [-3.83, 2.71, 10.06], [-3.83, 1.81, 11.33], [-5.11, 0.9, 11.33], [-5.11, 3.61, 12.61], [-3.83, 2.71, 12.61], [-3.83, 1.81, 13.89], [-5.11, 0.9, 13.89], [-5.11, 0.0, 15.16], [-3.83, 2.71, 15.16], [-3.83, 1.81, 16.44], [-5.11, 0.9, 16.44], [-5.1, 0.0, 17.7], [-3.82, 2.71, 17.71], [-3.81, 1.83, 19.03], [-5.09, 0.94, 18.98], [-5.09, 7.18, 20.1], [-3.83, 2.78, 20.27], [-5.11, 7.03, 7.74], [-3.83, 6.38, 7.52], [-3.83, 5.41, 8.74], [-5.11, 4.53, 8.76], [-5.11, 3.61, 10.08], [-3.83, 6.32, 10.06], [-3.83, 5.42, 11.33], [-5.11, 4.51, 11.33], [-5.11, 7.22, 12.61], [-3.83, 6.32, 12.61], [-3.83, 5.42, 13.89], [-5.11, 4.51, 13.89], [-5.11, 3.61, 15.16], [-3.83, 6.32, 15.16], [-3.83, 5.42, 16.44], [-5.11, 4.51, 16.44], [-5.1, 3.6, 17.7], [-3.83, 6.32, 17.72], [-3.84, 5.39, 19.01], [-5.12, 4.51, 18.97], [-5.15, 3.54, 20.15], [-3.88, 6.28, 20.29], [-2.55, 3.42, 7.74], [-1.28, 2.76, 7.52], [-1.28, 1.8, 8.74], [-2.55, 0.92, 8.76], [-2.55, 7.22, 10.08], [-1.28, 2.71, 10.06], [-1.28, 1.81, 11.33], [-2.55, 0.9, 11.33], [-2.55, 3.61, 12.61], [-1.28, 2.71, 12.61], [-1.28, 1.81, 13.89], [-2.55, 0.9, 13.89], [-2.55, 0.0, 15.16], [-1.28, 2.71, 15.16], [-1.28, 1.81, 16.44], [-2.55, 0.9, 16.44], [-2.56, 0.0, 17.74], [-1.28, 2.7, 17.71], [-1.27, 1.78, 19.04], [-2.56, 0.89, 19.05], [-2.6, 7.15, 20.32], [-1.24, 2.68, 20.25], [-2.55, 7.03, 7.74], [-1.28, 6.38, 7.52], [-1.28, 5.41, 8.74], [-2.55, 4.53, 8.76], [-2.55, 3.61, 10.08], [-1.28, 6.32, 10.06], [-1.28, 5.42, 11.33], [-2.55, 4.51, 11.33], [-2.55, 7.22, 12.61], [-1.28, 6.32, 12.61], [-1.28, 5.42, 13.89], [-2.55, 4.51, 13.89], [-2.55, 3.61, 15.16], [-1.28, 6.32, 15.16], [-1.28, 5.42, 16.44], [-2.55, 4.51, 16.44], [-2.54, 3.61, 17.72], [-1.28, 6.33, 17.73], [-1.28, 5.41, 18.99], [-2.53, 4.53, 18.99], [-2.49, 3.54, 20.24], [-1.28, 6.37, 20.36], [-0.0, 3.42, 7.74], [-8.94, 2.76, 7.52], [-8.94, 1.8, 8.74], [-0.0, 0.92, 8.76], [-10.21, 7.22, 10.08], [-8.94, 2.71, 10.06], [-8.94, 1.81, 11.33], [-10.21, 0.9, 11.33], [0.0, 3.61, 12.61], [-8.94, 2.71, 12.61], [-8.94, 1.81, 13.89], [-10.21, 0.9, 13.89], [-10.21, 0.0, 15.16], [-8.94, 2.71, 15.16], [-8.94, 1.81, 16.44], [0.0, 0.9, 16.44], [-10.22, 0.0, 17.72], [-8.94, 2.71, 17.71], [-8.95, 1.79, 19.02], [0.01, 0.9, 19.01], [-10.19, 7.17, 20.23], [-8.93, 2.73, 20.23], [-0.0, 7.03, 7.74], [-8.94, 6.38, 7.52], [-8.94, 5.41, 8.74], [-0.0, 4.53, 8.76], [-10.21, 3.61, 10.08], [-8.94, 6.32, 10.06], [-8.94, 5.42, 11.33], [-10.21, 4.51, 11.33], [0.0, 7.22, 12.61], [-8.94, 6.32, 12.61], [-8.94, 5.42, 13.89], [-10.21, 4.51, 13.89], [-10.21, 3.61, 15.16], [-8.94, 6.32, 15.16], [-8.94, 5.42, 16.44], [0.0, 4.51, 16.44], [-0.01, 3.6, 17.72], [-8.94, 6.32, 17.7], [-8.94, 5.41, 18.97], [0.0, 4.54, 19.0], [-0.0, 3.54, 20.23], [-8.91, 6.35, 20.21], [-2.04, 3.76, 35.68], [-8.06, 6.65, 35.69], [-5.05, 1.59, 35.6], [-2.88, 1.06, 35.21], [-7.21, 2.12, 35.21], [-10.15, 1.58, 34.9], [-4.57, 3.32, 34.53], [-5.52, -0.14, 34.52], [-1.28, 6.99, 34.64], [-8.82, 3.4, 34.64], [-10.15, 5.2, 34.2], [-7.17, 4.6, 33.72], [-2.92, 5.8, 33.71], [-8.15, 0.2, 33.27], [-1.94, 2.98, 33.27], [-5.05, 5.2, 33.47], [-6.32, 1.98, 32.58], [-3.77, 1.2, 32.57], [-9.3, 2.81, 32.47], [-0.79, 0.37, 32.47], [-5.87, 6.41, 31.68], [-4.22, 3.99, 31.68], [-8.89, 5.58, 31.56], [-1.2, 4.82, 31.56], [-7.06, 3.81, 30.85], [-3.04, 6.6, 30.85], [-10.16, 1.59, 30.83], [-8.02, 1.0, 30.44], [-2.08, 2.18, 30.43], [-5.05, 1.59, 30.04], [-9.7, 3.4, 29.6], [-0.39, 7.0, 29.61], [-6.32, 7.01, 29.61], [-3.77, 3.4, 29.61], [-5.05, 5.2, 29.18], [-2.07, 4.6, 28.77], [-8.02, 5.8, 28.78], [-3.04, 0.19, 28.36], [-7.05, 3.0, 28.36], [-10.15, 5.2, 28.38], [-1.21, 1.98, 27.66], [-8.87, 1.2, 27.66], [-4.19, 2.81, 27.52], [-5.91, 0.37, 27.52], [-0.81, 6.43, 26.7], [-9.26, 3.99, 26.71], [-3.77, 5.58, 26.64], [-6.34, 4.81, 26.61], [-1.94, 3.81, 25.94], [-8.15, 6.62, 25.86], [-5.05, 1.59, 25.87], [-2.89, 1.02, 25.5], [-7.19, 2.18, 25.47], [-10.14, 1.6, 25.06], [-4.61, 3.35, 24.63], [-5.48, 6.99, 24.77], [-1.18, -0.1, 24.56], [-8.9, 3.36, 24.56], [-10.17, 5.22, 24.21], [-7.18, 4.58, 23.85], [-2.87, 5.82, 24.01], [-8.06, 0.31, 23.35], [-1.94, 2.97, 23.5], [-4.98, 5.18, 23.59], [-6.34, 2.13, 22.24], [-3.75, 1.22, 22.46], [-9.41, 2.89, 22.44], [-1.07, 0.45, 22.39], [-5.74, 6.39, 22.08], [-3.97, 4.21, 21.95], [-8.77, 5.51, 21.88], [-1.31, 4.92, 21.79]], "largest_force_eV_per_A": 0.237}, "run_times": ["structure search with the learned potential PET-MAD and D3 (248 atoms): 808 s on 16 vCPUs (Intel Xeon).", "r²SCAN+rVV10 potentials and edges of a bulk crystal in our DFT code (2 atoms): 5 s on 16 vCPUs (AMD EPYC).", "HSE06 band edges of a bulk crystal in our DFT code (2 atoms): 6 s on 16 vCPUs (AMD EPYC).", "r²SCAN+rVV10 relaxation of a slab in our DFT code, 10 runs (72 to 248 atoms): 83 to 1,196 s each on 16 vCPUs (AMD EPYC, Intel Xeon).", "r²SCAN+rVV10 single point of a slab in our DFT code, 3 runs (248 atoms): 249 to 516 s each on 60 vCPUs (Intel Xeon).", "r²SCAN+rVV10 single point of a slab in our DFT code, 4 runs (72 to 176 atoms): 89 to 244 s each on 16 vCPUs (AMD EPYC, Intel Xeon)."]}